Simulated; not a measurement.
{"title": "Ordered monolayers of R–CH=CH₂ (R = octadecyl) on Si(100)-(2×1), with one H on each dimer atom", "method": "Plane-wave PAW DFT in VASP 6.6.1, at 0 K with no vibrations. rev-vdW-DF2 relaxed the structures, and r²SCAN+rVV10, optB88-vdW and BEEF-vdW are single points on those. The three vdW-DFs use VASP's recommended PAW datasets at 500 eV, and r²SCAN+rVV10 harder ones at 600 eV. The single points have real-space projectors, a dipole correction and on a metal a finer mesh of k-points than the relaxations. Smearing is Gaussian, of 0.15 eV on a metal and otherwise 0.03, and energies are extrapolated to none. At each density, rigid molecules with extended chains were packed from random starts, the learned potential PET-MAD-S with D3 relaxed and varied the best of those, and DFT relaxed the lowest few. The free molecule is the lowest of up to four conformers, with its chain extended.", "known_errors": "This kind of calculation missed our marks against measured monolayers, each of which was compared at its measured density, or else at the one with the lowest energy per molecule. For 33 layers the change of work function was off by 0.5 to 0.6 eV (69 to 87%, by the functional), mostly too negative, which is about as poor as guessing one value. Only 8 of those were measured from a clean face, and there rev-vdW-DF2 was off by 0.4 eV (56%). The tilts of 22 were off by 23° (109%), mostly too large. The thicknesses of 13 were off by 18%, and the densities of 18 by 19%, both mostly too small. The energies are unchecked. A second, harder search of 55 random layers found a packing over 0.1 eV lower for 3 of them, by up to 0.3 eV (16%). It moved their changes of work function, which depend strongly on the packing, by about 0.14 eV (12%) on average, and by up to 1.6 eV. Finer k-points moved 16 layers' energies by at most 0.02 eV (0.3% on average). The layer is a perfect crystal with at most three molecules in its cell, on a flat face. So small a cell can space the heads unevenly, which overstates a layer's crowding. A real layer has disordered chains, domains and pinholes, and may rebuild the face, as thiolates do on Cu, Ag and Au by binding adatoms. The search started from the stated form of the head, with acidic protons free to move, so another form may be lower. No barrier to forming the layer, or to its falling apart, was calculated. The energies leave out the entropy that a gas loses on binding, and any solvent, so they don't by themselves say which density forms. ", "face": {"name": "Si(100)-(2×1), with one H on each dimer atom", "made": "The slab was cut from the bulk crystal, with 7 atomic layers and an H-capped back. The lowest 2 layers and their H are held. It keeps the lattice constants of r²SCAN+rVV10, and was relaxed again in each layer's own cell.", "caveat": "This is the flat monohydride, whereas a wafer that was last cleaned in HF is rougher and richer in H."}, "molecule": {"formula": "C₂₀H₄₀", "smiles": "C=CCCCCCCCCCCCCCCCCCC", "R": "octadecyl"}, "equation": "Si–H* + R–CH=CH₂ → Si–CH₂CH₂R*", "notation": "* marks what is on the face, and a negative energy is downhill from the clean face and the gas. A tilt is from the face's normal, and the thickness runs from the clean face's highest atom to each molecule's highest, both other than H, and is averaged over the cell's molecules. The change of work function is that of the vacuum level over the face, against that under the slab. It leaves out band bending.", "layers": [{"molecules_per_nm²": 3.38, "area_per_molecule_Å²": 29.5, "molecules_in_the_cell": 2, "k_points": "2×3", "energy_of_the_equation_per_molecule_eV": {"rev-vdW-DF2": -2.9, "r²SCAN+rVV10": -3.0, "optB88-vdW": -3.53, "BEEF-vdW": -2.11}, "energy_per_area_in_rev-vdW-DF2_eV_per_nm²": -9.8, "change_of_work_function_eV": {"rev-vdW-DF2": -0.71, "r²SCAN+rVV10": -0.71, "optB88-vdW": -0.71, "BEEF-vdW": -0.71}, "tilt_of_each_tail_degrees": [56, 56], "thickness_Å": 15.2, "gauche_bonds_within_the_cell's_tails": 0, "each_molecule's_bonds_to_the_face_Å": ["C–Si 1.92", "C–Si 1.92"], "packings_relaxed_with_the_potential": 80, "DFT's_other_packings_above_it_eV_per_molecule": [0.05, 0.06]}], "structure_of_one_layer": {"molecules_per_nm²": 3.38, "cell_Å": [[8.154, -2.718, 0.0], [5.436, 5.436, 0.0], [0.0, 0.0, 54.0]], "atoms_Å": ["Si -0.00 -0.00 1.93 held", "H 4.63 4.63 1.01 held", "H 0.81 0.81 1.01 held", "Si 5.44 0.00 1.93 held", "H 4.63 -0.80 1.00 held", "H 6.24 0.80 1.00 held", "Si 4.08 1.36 3.29 held", "Si 9.51 1.36 3.29 held", "Si 2.74 -0.02 4.65", "Si 8.13 0.02 4.66", "Si 4.07 -1.36 6.09", "Si 1.36 1.36 5.94", "Si 8.14 2.73 7.50", "Si 0.01 -0.00 7.26", "Si 6.84 -1.43 8.73", "Si 4.00 1.44 8.78", "Si 11.36 2.19 9.93", "H 11.01 2.52 11.35", "Si 2.20 0.52 10.02", "Si 2.72 2.72 1.93 held", "H 1.91 1.91 1.01 held", "H 3.52 3.52 1.01 held", "Si 8.15 2.72 1.93 held", "H 7.35 1.91 1.00 held", "H 8.96 3.52 1.00 held", "Si 6.79 4.08 3.29 held", "Si 6.79 -1.36 3.29 held", "Si 5.46 2.69 4.65", "Si 10.85 2.74 4.66", "Si 6.79 1.36 6.10", "Si 4.08 4.08 5.94", "Si 5.42 0.01 7.50", "Si 2.73 2.71 7.26", "Si 9.56 1.28 8.73", "Si 6.72 4.15 8.78", "Si 8.64 -0.53 9.93", "H 8.29 -0.20 11.35", "Si 4.92 3.24 10.02", "C 2.69 0.29 11.86", "C 3.98 -0.50 12.06", "C 4.53 -0.47 13.49", "C 5.82 -1.28 13.64", "C 6.46 -1.25 15.02", "C 7.73 -2.09 15.08", "C 8.39 -2.12 16.46", "C 9.68 -2.95 16.51", "C 10.31 -2.99 17.90", "C 11.61 -3.79 17.95", "C 12.24 -3.84 19.34", "C 13.55 -4.64 19.39", "C 14.17 -4.70 20.78", "C 15.48 -5.48 20.84", "C 16.09 -5.55 22.24", "C 17.41 -6.32 22.29", "C 18.00 -6.41 23.70", "C 19.32 -7.17 23.76", "C 19.93 -7.26 25.16", "C 21.26 -8.01 25.19", "H 1.85 -0.18 12.41", "H 2.78 1.31 12.27", "H 4.77 -0.11 11.38", "H 3.82 -1.55 11.75", "H 3.76 -0.85 14.19", "H 4.71 0.58 13.79", "H 5.61 -2.33 13.37", "H 6.55 -0.93 12.89", "H 5.74 -1.62 15.78", "H 6.69 -0.21 15.31", "H 7.50 -3.13 14.77", "H 8.46 -1.71 14.34", "H 7.67 -2.52 17.20", "H 8.61 -1.08 16.79", "H 9.46 -3.98 16.17", "H 10.40 -2.53 15.78", "H 9.59 -3.41 18.62", "H 10.51 -1.95 18.24", "H 12.34 -3.36 17.23", "H 11.42 -4.82 17.59", "H 11.52 -4.28 20.05", "H 12.43 -2.81 19.70", "H 13.37 -5.67 19.02", "H 14.27 -4.19 18.68", "H 14.34 -3.67 21.15", "H 13.45 -5.15 21.49", "H 15.31 -6.51 20.46", "H 16.21 -5.02 20.14", "H 15.36 -6.02 22.93", "H 16.25 -4.52 22.61", "H 18.14 -5.85 21.61", "H 17.25 -7.35 21.90", "H 17.27 -6.88 24.38", "H 18.16 -5.38 24.09", "H 20.05 -6.70 23.07", "H 19.17 -8.20 23.36", "H 19.21 -7.75 25.84", "H 20.07 -6.23 25.55", "H 21.14 -9.06 24.89", "H 21.99 -7.55 24.50", "H 21.71 -8.00 26.20", "C 5.40 3.00 11.86", "C 6.70 2.22 12.06", "C 7.25 2.25 13.49", "C 8.53 1.44 13.64", "C 9.18 1.47 15.02", "C 10.45 0.62 15.08", "C 11.11 0.60 16.46", "C 12.39 -0.23 16.51", "C 13.03 -0.27 17.90", "C 14.33 -1.08 17.95", "C 14.96 -1.13 19.34", "C 16.26 -1.92 19.39", "C 16.89 -1.98 20.78", "C 18.20 -2.76 20.84", "C 18.81 -2.83 22.24", "C 20.13 -3.61 22.29", "C 20.72 -3.69 23.70", "C 22.04 -4.46 23.76", "C 22.65 -4.54 25.16", "C 23.98 -5.29 25.19", "H 4.57 2.54 12.41", "H 5.50 4.03 12.27", "H 7.48 2.61 11.38", "H 6.54 1.17 11.75", "H 6.48 1.87 14.19", "H 7.43 3.30 13.79", "H 8.32 0.38 13.37", "H 9.27 1.79 12.89", "H 8.46 1.10 15.78", "H 9.41 2.51 15.31", "H 10.22 -0.41 14.77", "H 11.18 1.00 14.33", "H 10.39 0.20 17.20", "H 11.33 1.63 16.78", "H 12.18 -1.26 16.17", "H 13.12 0.18 15.78", "H 12.31 -0.69 18.62", "H 13.23 0.76 18.24", "H 15.06 -0.64 17.23", "H 14.14 -2.11 17.60", "H 14.24 -1.57 20.05", "H 15.14 -0.09 19.70", "H 16.08 -2.95 19.02", "H 16.99 -1.47 18.68", "H 17.06 -0.95 21.15", "H 16.16 -2.43 21.49", "H 18.03 -3.79 20.46", "H 18.93 -2.30 20.14", "H 18.08 -3.30 22.93", "H 18.97 -1.81 22.61", "H 20.86 -3.13 21.61", "H 19.97 -4.63 21.90", "H 19.99 -4.16 24.38", "H 20.87 -2.66 24.09", "H 22.77 -3.98 23.07", "H 21.89 -5.48 23.36", "H 21.93 -5.03 25.84", "H 22.79 -3.52 25.55", "H 23.85 -6.34 24.89", "H 24.70 -4.83 24.50", "H 24.43 -5.28 26.20"]}, "run_times": ["rev-vdW-DF2 relaxation of a molecule in VASP, with the learned potential PET-MAD-S choosing the steps, 2 runs (60 atoms): 548 to 688 s each on 32 vCPUs (AMD EPYC).", "single points of a molecule in VASP, in rev-vdW-DF2, optB88-vdW, BEEF-vdW (60 atoms): 480 s on 32 vCPUs (AMD EPYC).", "single points of a molecule in VASP, in r²SCAN+rVV10 (60 atoms): 526 s on 32 vCPUs (Intel Xeon).", "search over packings with the learned potential PET-MAD-S and D3 (160 atoms): 922 s on 32 vCPUs (AMD EPYC).", "rev-vdW-DF2 relaxation in VASP, with the learned potential PET-MAD-S choosing the steps, 3 runs (160 atoms): 3,286 to 13,573 s each on 32 vCPUs (AMD EPYC).", "rev-vdW-DF2 relaxation in VASP, with the learned potential PET-MAD-S choosing the steps, 3 runs (40 atoms): 379 to 968 s each on 16 vCPUs (AMD EPYC).", "single points in VASP, in rev-vdW-DF2, optB88-vdW, BEEF-vdW (160 atoms): 549 s on 32 vCPUs (AMD EPYC).", "single points in VASP, in r²SCAN+rVV10, 2 runs (40 to 160 atoms): 468 to 864 s each on 32 vCPUs (AMD EPYC, Intel Xeon).", "single points in VASP, in rev-vdW-DF2, with spin (160 atoms): 588 s on 32 vCPUs (AMD EPYC).", "single points in VASP, in rev-vdW-DF2, optB88-vdW, BEEF-vdW (40 atoms): 554 s on 16 vCPUs (AMD EPYC)."]}